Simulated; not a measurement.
{"formula": "TiNbMn", "space_group": "I4mm", "property": "plasma frequency and Fermi velocity", "method": {"name": "r²SCAN", "program": "The DFT code and BoltzTraP2 26.3.1", "known_error": "In our tests on 28 metals, its plasma frequencies missed the measured ones by 13% in the median and were mostly too high, most of all in the magnets Fe and FeSn, at 1.7 and 2.6 times the measured."}, "notes": ["BoltzTraP2 interpolated the bands from 387 irreducible k-points. The sums over the Fermi surface are at 300 K, without spin–orbit coupling. The plasma frequency is Drude's, unscreened. All electrons are taken to have one mean free path λ, which isn't calculated. Correlations that make electrons heavier are left out."], "structure": {"cell": {"a": 3.04, "c": 9.662}, "sites": [["Ti", "2a", 0, 0, 0], ["Nb", "2a", 0, 0, 0.3039], ["Mn", "2a", 0, 0, 0.6517]], "relaxed_in": "r²SCAN", "starting_structure": "a guess, made by putting other elements into a known structure and scaling its cell"}, "values": {"plasma_frequency_eV": 4.78, "rms_fermi_velocity_1e5_m_per_s": 3.56, "resistivity_times_mean_free_path_1e-16_ohm_m2": 8.68, "lowest_plasma_frequency_eV": 3.91, "highest_plasma_frequency_eV": 5.16, "resistivity_times_mean_free_path_along_best_axis_1e-16_ohm_m2": 7.58, "resistivity_times_mean_free_path_along_worst_axis_1e-16_ohm_m2": 12.2}, "ground_state": {"method": "r²SCAN", "program": "dft", "energy_above_hull_meV_per_atom": 68, "magnetic_order": "none"}, "notes_on_the_results": {"notes": ["The plasma frequency is 5.16 eV in the ab plane and 3.91 along c, with a root mean square of 4.78. On their own k-mesh, these sums have 1.03 states per eV and atom at the Fermi level.", "The resistivity times λ is 7.58 × 10⁻¹⁶ Ω m² in the ab plane and 12.2 along c, with a harmonic mean of 8.68."]}, "run_times": {"this_property": ["r²SCAN single point with band energies, 3 runs (3 atoms, 972 k-points): from 10 s (bands at 161 k-points) to 11 s (bands at 320 k-points) on 4 vCPUs (AMD EPYC), summing to 32 s.", "BoltzTraP2, band interpolation and Boltzmann transport, 2 runs (3 atoms, 3 bands): 5 s (161 irreducible k-points) and 5 s (387 irreducible k-points) on 4 vCPUs (AMD EPYC).", "Together these used 2.8 vCPU-minutes."]}}